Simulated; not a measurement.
{"material": "amorphous Si₉₂Sc₈ oxynitride with 36% N", "family": "silicate, aluminate and oxynitride glasses", "design": {"Al": 0, "Mg": 0, "Sr": 0, "La": 0, "Y": 0, "Sc": 8, "Ta": 0, "Ti": 0, "nitrogen": 36}, "nominal_atomic_percent": {"Si": 34.57, "Sc": 3.01, "O": 39.95, "N": 22.47}, "method": "One small cell of this glass, which a learned potential quenched from the melt. r²SCAN in the DFT code relaxed the atoms without spin, in a cell whose volume the potential had set, and HSE06 was run on the result. A gap lies between a cell's highest filled and lowest empty levels at Γ, so tail and defect states count. The formation energy is from the elements' crystals and O₂ and N₂ molecules, with no correction. The quench is many orders of magnitude faster than any real melt's, and the glass has no hydrogen or pores, so a deposited film may be denser or lighter. This composition may crystallise, unmix or lose nitrogen when it is really melted.", "check_against_measurements": "None of these values has been checked against measurements.", "atoms_in_the_cell": {"N": 18, "O": 32, "Sc": 2, "Si": 28}, "shows_crystalline_order": false, "formation_energy_ev_per_atom": -2.175, "r2scan_gap_ev": 3.197, "hse06_gap_ev": 4.304, "relaxation": {"converged": true, "steps": 7, "energy_change_ev": -0.108, "largest_force_left_ev_per_angstrom": 0.045}, "structure_from_the_learned_potential": {"cubic_cell_side_angstrom": 10.1, "positions_angstrom": {"N": [[2.162, 8.292, 2.428], [8.404, 4.92, 7.007], [3.746, 7.812, 4.73], [6.837, 1.504, 6.171], [7.052, 1.089, 0.609], [4.947, 1.878, 4.537], [1.331, 6.392, 3.645], [9.485, 2.261, 7.364], [2.604, 0.84, 3.195], [5.722, 4.197, 6.301], [2.128, 5.597, 1.171], [0.969, 5.444, 6.098], [1.296, 8.962, 5.119], [7.217, 0.334, 3.484], [8.871, 8.091, 4.652], [7.591, 7.897, 2.606], [1.904, 0.804, 8.142], [3.394, 5.17, 7.769]], "O": [[0.357, 3.813, 3.81], [4.554, 9.46, 1.63], [9.879, 7.086, 1.255], [6.421, 3.763, 0.901], [1.532, 2.668, 10.09], [8.14, 8.66, 0.111], [1.23, 1.51, 5.428], [5.213, 6.997, 6.85], [4.552, 0.625, 9.42], [2.744, 4.283, 5.023], [5.74, 9.194, 5.241], [4.584, 6.245, 2.599], [7.185, 6.231, 0.602], [9.913, 0.136, 3.356], [7.874, 3.658, 4.601], [7.036, 6.119, 4.902], [3.513, 3.697, 2.712], [6.02, 5.293, 8.656], [8.359, 3.278, 9.522], [9.257, 10.024, 6.33], [7.757, 0.264, 8.328], [9.781, 0.676, 9.993], [4.718, 1.793, 1.781], [8.712, 5.534, 3.074], [3.983, 9.349, 7.207], [2.165, 0.1, 0.547], [4.403, 4.984, 0.41], [0.138, 4.965, 8.574], [4.283, 1.949, 7.213], [1.814, 3.246, 7.348], [9.805, 7.499, 7.148], [8.611, 3.016, 2.073]], "Sc": [[5.21, 7.995, 3.181], [2.219, 4.447, 9.519]], "Si": [[1.223, 0.396, 4.238], [1.058, 1.841, 7.009], [6.04, 5.135, 0.143], [3.678, 0.643, 8.011], [8.239, 0.126, 9.849], [2.382, 4.575, 6.603], [8.249, 7.384, 1.091], [7.261, 4.695, 5.72], [5.378, 2.501, 6.121], [4.593, 8.309, 6.093], [9.055, 3.744, 8.157], [7.638, 2.73, 0.798], [1.305, 4.95, 4.487], [3.903, 2.138, 3.161], [9.887, 8.59, 5.897], [2.181, 7.83, 4.152], [8.894, 3.934, 3.363], [8.262, 1.039, 7.008], [8.455, 9.378, 3.506], [9.852, 5.863, 7.156], [1.262, 1.115, 9.761], [1.27, 6.818, 1.95], [6.251, 0.651, 4.75], [5.323, 0.717, 0.767], [3.641, 5.132, 1.887], [8.091, 6.817, 3.872], [5.013, 5.442, 7.383], [2.84, 9.756, 1.925]]}}, "structure_relaxed_by_dft": {"cubic_cell_side_angstrom": 10.1, "positions_angstrom": {"N": [[2.168, 8.292, 2.44], [8.404, 4.878, 6.993], [3.756, 7.821, 4.737], [6.834, 1.494, 6.172], [7.035, 1.095, 0.601], [4.961, 1.875, 4.528], [1.354, 6.379, 3.639], [9.489, 2.237, 7.366], [2.621, 0.831, 3.204], [5.716, 4.203, 6.296], [2.126, 5.606, 1.153], [0.963, 5.441, 6.105], [1.309, 8.944, 5.142], [7.264, 0.364, 3.502], [8.9, 8.076, 4.655], [7.608, 7.917, 2.623], [1.906, 0.814, 8.143], [3.395, 5.145, 7.775]], "O": [[0.349, 3.805, 3.826], [4.539, 9.479, 1.616], [9.874, 7.105, 1.257], [6.456, 3.79, 0.923], [1.5, 2.679, 10.083], [8.135, 8.673, 0.117], [1.228, 1.504, 5.424], [5.205, 7.004, 6.862], [4.55, 0.646, 9.416], [2.73, 4.258, 5.034], [5.764, 9.182, 5.227], [4.571, 6.245, 2.605], [7.189, 6.25, 0.602], [9.939, 0.129, 3.354], [7.869, 3.648, 4.583], [7.07, 6.126, 4.915], [3.502, 3.709, 2.717], [6.03, 5.297, 8.656], [8.355, 3.253, 9.51], [9.245, 10.012, 6.305], [7.752, 0.261, 8.319], [9.762, 0.696, 9.995], [4.696, 1.824, 1.762], [8.727, 5.53, 3.075], [4.002, 9.372, 7.199], [2.141, 0.12, 0.56], [4.432, 4.992, 0.435], [0.126, 4.944, 8.56], [4.275, 1.964, 7.205], [1.797, 3.243, 7.343], [9.778, 7.487, 7.163], [8.636, 3.001, 2.063]], "Sc": [[5.159, 7.979, 3.192], [2.159, 4.443, 9.501]], "Si": [[1.237, 0.37, 4.246], [1.053, 1.838, 7.0], [6.05, 5.148, 0.149], [3.679, 0.653, 8.002], [8.232, 0.133, 9.84], [2.372, 4.566, 6.604], [8.241, 7.401, 1.111], [7.256, 4.685, 5.698], [5.384, 2.5, 6.118], [4.614, 8.333, 6.096], [9.064, 3.724, 8.149], [7.643, 2.73, 0.801], [1.302, 4.945, 4.495], [3.899, 2.154, 3.163], [9.899, 8.574, 5.911], [2.189, 7.819, 4.156], [8.898, 3.927, 3.356], [8.264, 1.024, 6.997], [8.478, 9.373, 3.527], [9.831, 5.855, 7.148], [1.249, 1.119, 9.752], [1.267, 6.816, 1.95], [6.262, 0.653, 4.739], [5.3, 0.725, 0.768], [3.631, 5.138, 1.88], [8.114, 6.817, 3.871], [5.006, 5.451, 7.392], [2.823, 9.759, 1.926]]}}, "run_times": ["a learned potential's quench at 7 K/ps in LAMMPS, 4 melts to a run, 4 runs (399 to 402 atoms): 4,340 to 5,658 s each on 4 vCPUs (AMD EPYC).", "a learned potential's quench of 6 small cells in LAMMPS (80 atoms): 275 s on 4 vCPUs (AMD EPYC).", "r²SCAN relaxation, 6 runs (77 to 82 atoms): 17 to 62 s each on 16 vCPUs (AMD EPYC, Intel Xeon).", "r²SCAN single point, 6 runs (77 to 82 atoms): 5 to 33 s each on 16 vCPUs (AMD EPYC, Intel Xeon).", "HSE06 single point, 6 runs (77 to 82 atoms): 10 to 36 s each on 16 vCPUs (AMD EPYC, Intel Xeon)."]}